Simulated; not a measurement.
{"formula": "Fr2CuBrCl6", "space_group": "I4/mmm", "property": "orbital make-up of the electronic states", "method": {"name": "r²SCAN+rVV10, with Löwdin's projections of the states", "program": "our DFT code", "known_error": "In our tests on 61 crystals, our DFT code and VASP agreed within 0.05 eV on a centre and 1 point on a share nine times in ten, but another choice of orbitals often changes a share by 10 to 60% of itself, and typically moves a centre by 0.1 eV, or by 0.3 for an early metal's d and 0.7 for a metal's p."}, "notes": ["Our DFT code projects the states on free atoms' orbitals, made orthogonal by Löwdin's method, and our own script averages over energy, so counts and shares are approximate.", "A shell's centre is the mean energy of the middle 80% of its filled states, over all its element's atoms, and its marks are the means around their 10% and 90% points. Its count includes its share of the bonds, so a formally empty shell has one too.", "Energies are from the valence-band top, and states are counted down to −12 eV, or −17 for Br 4p and Cl 3p. A shell may have gaps between its marks, so its centre is a mean and needn't be a level. Weight in a distant band can pull a mark far out, and the centre too.", "The shares of the highest filled and the lowest empty state are means over any states that are degenerate with them. Those within 0.3 eV can differ, since a flatter band nearby can outweigh that state.", "The rest of the states lies in shells that aren't named, such as most elements' outer s, or in no orbital, as between the atoms. Most metals' empty p shells aren't projected on, so their neighbours' counts and shares take in part of that weight.", "These states are calculated without spin–orbit coupling, which would split Br 4p.", "The remaining notes are on the crystal's structure and ground state.", "Nearly all the compounds of Fr from which the hull is built are copies of like elements' compounds, so a missing competing phase is likelier than usual.", "r²SCAN+rVV10 puts Cu's and Ag's filled d levels too high, so such a compound's gap is typically 1 to 2 eV too narrow, and can close."], "structure": {"cell": {"a": 7.545, "c": 10.549}, "sites": [["Fr", "4d", 0, 0.5, 0.25], ["Cu", "2a", 0, 0, 0], ["Br", "2b", 0, 0, 0.5], ["Cl", "4e", 0, 0, 0.2736], ["Cl", "8h", 0.205, 0.205, 0]], "relaxed_in": "r²SCAN+rVV10", "starting_structure": "a guess, made by putting other elements into another crystal's structure, with its cell estimated from like compounds, by learned potentials and a fit to DFT's volumes"}, "values": {"filled_shells": {"Cu 3d": {"electrons_per_atom": 9.3, "centre_eV": -2.64, "lower_mark_eV": -4.2, "upper_mark_eV": -0.9}, "Br 4p": {"electrons_per_atom": 4.8, "centre_eV": -2.32, "lower_mark_eV": -5.7, "upper_mark_eV": -0.1}, "Cl 3p": {"electrons_per_atom": 5.5, "centre_eV": -1.82, "lower_mark_eV": -4.3, "upper_mark_eV": -0.5}}, "shares_within_0.3_eV_of_the_valence_band_top_percent": {"Cl 3p": 60, "Br 4p": 36, "Cu 3d": 2, "the rest": 2}, "shares_within_0.3_eV_of_the_conduction_band_bottom_percent": {"Cl 3p": 62, "Cu 3d": 29, "Br 4p": 6, "the rest": 3}, "shares_of_the_highest_filled_state_percent": {"Cl 3p": 52, "Br 4p": 46, "the rest": 2}, "shares_of_the_lowest_empty_state_percent": {"Cl 3p": 63, "Cu 3d": 34, "the rest": 3}}, "ground_state": {"method": "r²SCAN+rVV10", "program": "our DFT code", "energy_above_hull_meV_per_atom": 0, "magnetic_order": "none"}, "run_times": {"this_property": ["Our DFT code, r²SCAN+rVV10 single point with density of states (10 atoms, 6×6×6 k-mesh, 11×11×11 k-mesh for the density of states): 38 s on 16 vCPUs (Intel Xeon)."]}}